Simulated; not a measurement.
{"capacitor": "A film of wurtzite Al₀.₆₇Sc₀.₃₃N (0001), 8 cation planes thick, at the polar bulk's lattice, between Ti-ended TiN(111) electrodes, polarised upwards, with one N vacancy in the outermost layer at the top face", "model": "It's a periodic stack at 0 K, which starts as one domain with abrupt, coherent interfaces, though the search may move their outermost anions. One slab of the electrode joins the film's top to the next image's bottom, which shorts the capacitor. The cell's area is 55.3 Å², each plane has 6 of the film's cations, and the electrodes are strained onto it. The alloy is one ordered arrangement, with the same composition in every layer, and its rarer cations in zigzag chains of neighbours across the film, so its gap can differ from a random alloy's. Unless a change is named, the film starts stoichiometric, in whole bilayers. Polarisation is counted from the flat, layered form's, so it points to the metal-polar face.", "method": "Plane-wave PAW DFT in VASP 6.6.1 at 520 eV, with 3 irreducible k-points, Gaussian smearing of 0.15 eV and no spin. For each face the learned potential PET-MAD proposed structures, from a basin-hopping search of the registry and the outermost atoms' places, at one orientation of the electrode. Where it found several low ones, they were ranked by three DFT steps each, in a film of 6 cation planes whose middle was held as in the bulk. The whole stack's atoms and its third cell vector were then relaxed in r²SCAN+rVV10, with PET-MAD proposing the steps. Every other method is a single point on that structure. In that relaxed stack PET-MAD tried 6 anions to take. After three DFT steps its best starts had 0.00 eV, 0.02 eV and 0.00 eV (from the unrelaxed site) over the one that was relaxed in r²SCAN+rVV10, as a neutral cell. The defect repeats every 55 Å² (1.8×10¹⁴ cm⁻²), with its nearest image 5.6 Å away. A defect can trade electrons with the electrodes, and a charged one is then a sheet of charge, which can cost more than a dilute one would. The N goes to N₂ at 0 K, with no zero-point energy or correction of the molecule's binding. Where atoms took each other's sites, the defect is given where it ended. The emptied site is carried with the cation planes beside it. The bands' shifts are those of the electrostatic potential at the cations. A barrier is the distance from the Fermi level to the film's band edge, extrapolated to its outermost cations along the straight line of the electrostatic potential at its middle's atoms, whose slope is the field. In a polar (001) fluorite that line is fitted with a tail from each face, which falls to 31% a plane, so its field is the one that the middle would have without the faces' distortions. r²SCAN+rVV10's edges are those of a crystal that repeats the film's middle, on a Γ-centred mesh and without spin–orbit coupling. A layer's offset is null where it lacks a fifth or more of the bulk's anions.", "known_errors": "These energies have no measured values to be checked against. Faces of nearly the same energy can have very different barriers, and the search can miss a lower one. Between HfO₂, Hf₀.₅Zr₀.₅O₂ and ZrO₂ on one electrode, beyond the usual shift between those films, 30% of the barriers differed by over 0.25 eV (14% of their mean), and the worst by 2.5 eV, which can reverse the change on switching. So such a difference may come from the face that was found, and not from the film or electrode.", "numerical_checks": "The relaxation took 4 DFT points, and left a largest force of 0.018 eV/Å. A single point with spin ended with no moment over 0.05 µB.", "doubts": ["The electrode is strained by up to 5.6%."], "the_film's_bulk": {"lattice": "stress-free", "atoms_in_its_cell": 12, "that_cell's_r²SCAN+rVV10_edges_A": [5.636, 5.657, 4.96], "angles_deg": [90.0, 90.0, 119.9], "gaps_eV": {"r²SCAN+rVV10": 3.28, "PBEsol": 2.8, "LDA": 2.75, "RPBE": 2.94, "TASK": 3.93, "HSE06": 4.2}, "the_polar_phase's_r²SCAN+rVV10_polarisation_across_the_film_uC_per_cm2": 106.3, "its_PBEsol_optical_permittivity": 5.7}, "the_electrodes": {"crystal": "rock-salt TiN", "face": "Ti-ended TiN(111)", "r²SCAN+rVV10_bulk_a_b_c_A": [4.222, 4.222, 4.222], "principal_strains_to_fit_the_film_percent": [-5.1, -5.6], "atomic_planes": 7, "atoms_in_its_first_plane": {"Ti": 8}}, "energy_to_make_it_eV": {"r²SCAN+rVV10": 3.37, "PBEsol": 2.92, "LDA": 3.33, "RPBE": 2.4, "the_methods_agree_in_sign": "yes", "PBEsol_on_a_finer_k-mesh": 2.91}, "without_the_defect": {"outcome": "It stays polar, with 106% of the bulk's polarisation across its middle.", "r²SCAN+rVV10_barriers_at_the_bottom_and_top_eV": {"for_electrons": [0.73, 1.78], "for_holes": [2.67, 1.62]}, "r²SCAN+rVV10_upward_field_MV_per_cm": 6.0}, "r²SCAN+rVV10_surroundings": {"the_emptied_site": {"height_above_the_bottom_cation_plane_A": 16.92, "its_nearest_atoms_before_A": "Al 1.89; Al 1.89; Sc 2.09; Sc 2.16", "and_after_A": "Al 1.99; Al 2.00; Sc 2.24; Sc 2.28"}, "electrons_that_the_electrode's_own_atoms_gain_at_the_bottom_and_top_by_Bader": [0.09, -0.22], "cation_planes_from_the_bottom": {"height_A": [0.0, 2.46, 4.94, 7.43, 9.93, 12.42, 14.9, 17.5], "cations'_offset_above_their_layer's_anions_A": [0.62, 0.51, 0.52, 0.52, 0.53, 0.52, 0.51, 0.63], "that_offset_in_the_bulk_A": [0.5, 0.5, 0.5, 0.5, 0.5, 0.5, 0.5, 0.5], "states_at_the_Fermi_level_per_eV_and_cation": [0.051, 0.0069, 0.00071, 9.9e-05, 0.0002, 0.00072, 0.0084, 0.026], "cations'_mean_Bader_charge_e": [2.15, 2.23, 2.23, 2.23, 2.23, 2.23, 2.21, 1.39], "that_offset_without_the_defect_A": [0.63, 0.53, 0.53, 0.54, 0.54, 0.54, 0.53, 0.56], "the_defect's_shift_of_the_bands_against_the_Fermi_level_eV": [-0.03, -0.09, -0.15, -0.24, -0.34, -0.4, -0.45, -0.43]}}, "r²SCAN+rVV10_structure": {"formula": "Sc16N71Al32Ti32", "cell_A": [[5.636, 0.0, 0.0], [0.0, 9.81, 0.0], [0.109, -4.882, 29.985]], "only_these_atoms_are_printed": "those within 4.5 Å of the defect", "the_emptied_site_x_y_z_A": [5.44, 0.01, 16.92], "atoms_x_y_z_A": "N 4.61 1.80 14.32; N 4.61 8.02 14.32; N 2.03 0.00 14.52; Sc 5.57 0.00 14.69; Al 2.84 1.70 14.96; Al 2.84 8.12 14.96; Al 0.03 3.22 14.97; Al 0.03 6.60 14.97; N 2.93 1.81 16.83; N 2.93 8.02 16.83; N 0.10 3.07 16.84; N 0.10 6.75 16.84; Sc 2.02 0.01 17.44; Al 1.88 3.26 17.49; Al 1.88 6.56 17.49; Al 4.66 8.11 17.58; Al 4.66 1.72 17.60; Ti 4.70 0.01 19.96; Ti 0.44 7.35 20.04; Ti 0.45 2.48 20.04; Ti 1.86 0.01 20.18; N 0.43 0.84 21.26"}, "run_times": ["r²SCAN+rVV10 relaxation of the film's bulk crystal in VASP (12 atoms): 1,844 s on 32 vCPUs (AMD EPYC).", "r²SCAN+rVV10, PBEsol, LDA, RPBE, TASK band edges of the film's bulk crystal in VASP (12 atoms): 82 s on 32 vCPUs (Intel Xeon).", "HSE06 band edges of the film's bulk crystal in VASP (12 atoms): 927 s on 32 vCPUs (AMD EPYC).", "r²SCAN+rVV10 Berry phases and PBEsol optical permittivity of the film's bulk crystal in VASP (12 atoms): 672 s on 32 vCPUs (AMD EPYC).", "r²SCAN+rVV10 relaxation of an electrode's bulk crystal in VASP (8 atoms): 752 s on 16 vCPUs (AMD EPYC).", "r²SCAN+rVV10 relaxation and single points of a molecule in VASP (2 atoms): 178 s on 16 vCPUs (AMD EPYC).", "search for an interface's structure with the learned potential PET-MAD, 2 runs (104 atoms): 495 to 572 s each on 32 vCPUs (AMD EPYC, Intel Xeon).", "first relaxation of a capacitor with the learned potential PET-MAD, 5 runs (128 to 152 atoms): 16 to 29 s each on 8 vCPUs (AMD EPYC).", "r²SCAN+rVV10 relaxation of a capacitor in VASP, with steps from PET-MAD, 8 runs (128 to 152 atoms): 1,398 to 3,572 s each on 32 vCPUs (AMD EPYC, Intel Xeon).", "search for a defect's site with the learned potential PET-MAD (152 atoms): 82 s on 32 vCPUs (Intel Xeon).", "r²SCAN+rVV10 single point of a capacitor in VASP, with Bader charges by critic2, 2 runs (151 to 152 atoms): 1,206 to 1,287 s each on 32 vCPUs (AMD EPYC, Intel Xeon).", "PBEsol, LDA, RPBE single points of a capacitor in VASP, 2 runs (151 to 152 atoms): 909 to 1,096 s each on 32 vCPUs (AMD EPYC, Intel Xeon).", "PBEsol single point of a capacitor in VASP, 2 runs (151 to 152 atoms): 941 to 1,124 s each on 32 vCPUs (Intel Xeon).", "r²SCAN+rVV10 single point of a capacitor with spin in VASP, 2 runs (151 to 152 atoms): 2,664 to 2,767 s each on 32 vCPUs (AMD EPYC).", "TASK single point of a capacitor in VASP (152 atoms): 976 s on 32 vCPUs (AMD EPYC).", "r²SCAN+rVV10 band edges and Berry phase of a crystal that repeats the film's middle in VASP (12 atoms): 92 s on 32 vCPUs (AMD EPYC)."]}